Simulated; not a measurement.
{"property": "segregation of a dopant, solute or vacancy to a planar fault", "host": "GaN", "host_structure": "wurtzite", "fault": "inversion domain boundary of the type IDB* on (1 0 -1 0)", "guest": "interstitial H, at a charge of +1", "series": ["Interstitials at the inversion domain boundary of the type IDB* on (1 0 -1 0) in wurtzite GaN"], "definition": "A segregation energy is that of the cell with the guest at a site, less that with it at the reference, 7.4 Å from the fault's middle. A negative one means that the fault binds the guest. The two elements change places across the boundary, and one side is shifted by c/2, so that as built no like atoms bond. The cell has a uniform background of opposite charge, and no free carriers. The record is for this charge alone, which needn't be the stable one.", "method": "r²SCAN, with plane waves and PAW, in a fixed periodic cell of 288 sites, in which the faults lie 17 Å apart and the guest 9.6 Å from its images. The learned potential PET-MAD, which knows no charge, relaxed 41 starts, in the empty spheres and bonds near the fault and far from it. r²SCAN relaxed every atom from 33 starts, among them the potential's lowest forms, shaken and without symmetry. The plane waves faded out smoothly about a cutoff of 510 eV, with Gaussian smearing of 0.01 eV, and energies are taken to zero width. The k-mesh was 2×2×1, shifted off Γ. The DFT code's search for lower electronic states ran on each final structure, and included magnetic ones. HSE06 and PBEsol repeated the main sites as single points on r²SCAN's structures, at 480 and 480 eV. The structures were scaled by 1.000 for PBEsol, which brings the pure host to that functional's own volume. There is no spin–orbit coupling, and no vibration or temperature. Neighbours are listed out to 2.37 Å, or to 1.22 times the nearest one's distance if that is more.", "known_errors": "No segregation energy has been checked against a measurement. Wider or longer cells moved ten guests' energies by 0.003 eV (3%) on average, and at most by 0.019. A search with about three times the starts, and harder shakes, changed one of 32 cases drawn at random by over 0.01 eV: an interstitial H, by 0.08. None of those guests had a lone pair.", "segregation_energy_on_the_lowest_site_found_in_the_fault's_own_layers_eV": {"r2SCAN": -0.547, "HSE06": -0.544, "PBEsol": -0.546}, "agreement": "The methods agree on the sign. They span 0.003, or 1% of their mean size.", "sites": [{"height_ang": -0.46, "segregation_energy_eV": {"r2SCAN": -0.416}, "r2SCAN": {"neighbours_ang": "1 N at 1.028, 1 Ga at 2.087, 1 Ga at 2.178, 2 Ga at 2.250", "bader_charge_e": 0.32, "gap_on_a_mesh_that_misses_the_band_edges_eV": 2.97}}, {"height_ang": -0.69, "segregation_energy_eV": {"r2SCAN": 0.185}, "r2SCAN": {"neighbours_ang": "1 N at 1.034, 1 Ga at 2.053, 2 Ga at 2.080", "bader_charge_e": 0.35, "gap_on_a_mesh_that_misses_the_band_edges_eV": 2.94}}, {"height_ang": -1.38, "segregation_energy_eV": {"r2SCAN": -0.547, "HSE06": -0.544, "PBEsol": -0.546}, "r2SCAN": {"neighbours_ang": "1 N at 1.017, 1 Ga at 2.080, 2 Ga at 2.272", "bader_charge_e": 0.3, "gap_on_a_mesh_that_misses_the_band_edges_eV": 2.96}}, {"height_ang": -2.01, "segregation_energy_eV": {"r2SCAN": 0.134}, "r2SCAN": {"neighbours_ang": "1 N at 1.007, 1 Ga at 1.884, 1 Ga at 2.321", "bader_charge_e": 0.25, "gap_on_a_mesh_that_misses_the_band_edges_eV": 2.95}}, {"height_ang": -2.61, "segregation_energy_eV": {"r2SCAN": 0.203}, "r2SCAN": {"neighbours_ang": "1 N at 1.014, 1 Ga at 1.869, 1 Ga at 2.207, 1 Ga at 2.326", "bader_charge_e": 0.24, "gap_on_a_mesh_that_misses_the_band_edges_eV": 2.93}}, {"height_ang": -2.98, "segregation_energy_eV": {"r2SCAN": -0.054}, "r2SCAN": {"neighbours_ang": "1 N at 1.008, 1 Ga at 1.895, 1 Ga at 2.340", "bader_charge_e": 0.24, "gap_on_a_mesh_that_misses_the_band_edges_eV": 2.93}}, {"height_ang": -3.51, "segregation_energy_eV": {"r2SCAN": 0.149}, "r2SCAN": {"neighbours_ang": "1 N at 1.031, 2 Ga at 2.059, 1 Ga at 2.071, 2 N at 2.310", "bader_charge_e": 0.36, "gap_on_a_mesh_that_misses_the_band_edges_eV": 2.98}}, {"height_ang": -3.53, "segregation_energy_eV": {"r2SCAN": 0.143}, "r2SCAN": {"neighbours_ang": "1 N at 1.021, 1 Ga at 1.869, 1 Ga at 2.202, 1 Ga at 2.252, 1 N at 2.272", "bader_charge_e": 0.27, "gap_on_a_mesh_that_misses_the_band_edges_eV": 2.95}}, {"height_ang": -3.67, "segregation_energy_eV": {"r2SCAN": -0.021}, "r2SCAN": {"neighbours_ang": "1 N at 1.009, 1 Ga at 1.930", "bader_charge_e": 0.25, "gap_on_a_mesh_that_misses_the_band_edges_eV": 2.95}}, {"height_ang": -4.63, "segregation_energy_eV": {"r2SCAN": 0.009}, "r2SCAN": {"neighbours_ang": "1 N at 1.008, 1 Ga at 1.912", "bader_charge_e": 0.25, "gap_on_a_mesh_that_misses_the_band_edges_eV": 2.95}}, {"height_ang": -4.84, "segregation_energy_eV": {"r2SCAN": 0.081}, "r2SCAN": {"neighbours_ang": "1 N at 1.032, 2 Ga at 2.043, 1 Ga at 2.094, 2 N at 2.290", "bader_charge_e": 0.36, "gap_on_a_mesh_that_misses_the_band_edges_eV": 2.98}}, {"height_ang": -5.23, "segregation_energy_eV": {"r2SCAN": 0.144}, "r2SCAN": {"neighbours_ang": "1 N at 1.031, 1 Ga at 2.015, 1 Ga at 2.082, 1 Ga at 2.110, 1 N at 2.255, 1 N at 2.353", "bader_charge_e": 0.37, "gap_on_a_mesh_that_misses_the_band_edges_eV": 2.97}}, {"height_ang": -6.25, "segregation_energy_eV": {"r2SCAN": 0.133}, "r2SCAN": {"neighbours_ang": "1 N at 1.032, 2 Ga at 2.048, 1 Ga at 2.088, 2 N at 2.304", "bader_charge_e": 0.36, "gap_on_a_mesh_that_misses_the_band_edges_eV": 3.0}}, {"height_ang": -7.39, "role": "the reference", "stands_at_eV": 0.0, "r2SCAN": {"neighbours_ang": "1 N at 1.009, 1 Ga at 1.917", "bader_charge_e": 0.25, "gap_on_a_mesh_that_misses_the_band_edges_eV": 2.97}}, {"height_ang": -7.98, "segregation_energy_eV": {"r2SCAN": 0.128}, "r2SCAN": {"neighbours_ang": "1 N at 1.031, 1 Ga at 2.019, 1 Ga at 2.071, 1 Ga at 2.116, 1 N at 2.259, 1 N at 2.337", "bader_charge_e": 0.37, "gap_on_a_mesh_that_misses_the_band_edges_eV": 2.98}}], "clean_fault_r2SCAN": {"energy_mJ_per_m2": 323, "expansion_along_the_normal_ang": 0.044, "volume_for_each_site_ang3": 11.41}, "perfect_crystal_r2SCAN": {"space_group": "P6_3mc (186)", "unstrained_cell_to_which_the_indices_refer": {"a_ang": 3.184, "b_ang": 3.184, "c_ang": 5.184, "alpha": 90.0, "beta": 90.0, "gamma": 120.0}, "bulk_modulus_at_fixed_shape_and_sites_GPa": 197, "unstrained_gap_eV": 2.37}, "structures_r2SCAN": {"about": "The atoms are those nearest the guest, in Å from it, with z along the fault's normal.", "cell_ang": [[9.551, 0.0, 0.0], [0.0, 10.369, 0.0], [0.0, 0.0, 33.174]], "at_a_height_of_-1.38_ang": ["H 0.000 0.000 0.000", "N 0.000 -0.940 0.390", "Ga 0.000 2.003 0.560", "Ga -1.649 -1.480 -0.501", "Ga 1.650 -1.480 -0.501", "Ga 0.000 -0.629 2.327", "N -1.605 1.874 -0.479", "N 1.605 1.874 -0.479", "N 0.000 1.341 2.338", "N -1.592 -0.776 -2.306", "N 1.592 -0.775 -2.306", "Ga -1.583 1.180 -2.316", "Ga 1.584 1.181 -2.316", "N 3.178 -0.781 0.413", "N -3.178 -0.781 0.413", "Ga 3.178 1.206 0.410", "Ga -3.177 1.206 0.410", "Ga 0.000 -1.401 -3.248"], "at_the_reference": ["H 0.000 0.000 0.000", "N 0.000 1.009 0.007", "Ga 0.000 -1.917 0.010", "Ga 0.000 1.450 -1.900", "Ga 1.645 1.448 0.964", "Ga -1.645 1.448 0.964", "N 0.000 -1.901 -1.869", "N 1.627 -1.902 0.952", "N -1.627 -1.902 0.952", "N 1.586 0.744 -2.748", "N -1.586 0.744 -2.748", "N 3.176 0.744 0.012", "N -3.176 0.744 0.012", "N 1.593 0.741 2.762", "N -1.593 0.741 2.762", "Ga 3.188 -1.209 0.004", "Ga -3.187 -1.209 0.004", "Ga 1.600 -1.209 -2.759", "Ga -1.600 -1.209 -2.759", "Ga 1.591 -1.214 2.787", "Ga -1.591 -1.214 2.787"]}, "run_times": ["r²SCAN relaxation of the perfect crystal, in the DFT code (4 atoms): 12 s on 8 vCPUs (AMD EPYC).", "a search of a boundary's structures on the learned potential PET-MAD (48 atoms): 48 s on 16 vCPUs (AMD EPYC).", "r²SCAN relaxation of a fault, with single points of it and of the perfect crystal, in the DFT code (48 atoms): 442 s on 16 vCPUs (AMD EPYC).", "a search of a guest's sites and forms on the learned potential PET-MAD (288 atoms): 679 s on 16 vCPUs (AMD EPYC).", "r²SCAN runs of the wide cell without a guest, in the DFT code, 2 runs (288 atoms): 50 to 311 s each on 16 vCPUs (AMD EPYC, Intel Xeon).", "r²SCAN relaxation and single point of a guest at one site, in the DFT code, 33 runs (289 atoms): 586 to 1,923 s each on 16 vCPUs (AMD EPYC, Intel Xeon).", "HSE06 single points on r²SCAN's structures, in the DFT code (289 atoms): 3,079 s on 32 vCPUs (Intel Xeon).", "PBEsol search for the perfect crystal's volume, in the DFT code (4 atoms): 4 s on 8 vCPUs (AMD EPYC).", "PBEsol single points on r²SCAN's structures, in the DFT code, 2 runs (289 atoms): 371 to 389 s each on 16 vCPUs (Intel Xeon, Intel Xeon 6975P-C)."]}